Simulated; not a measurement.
{"formula": "PtIn8O8", "space_group": "Fm-3m", "property": "orbital make-up of the electronic states", "method": {"name": "r²SCAN, with Löwdin's projections of the states", "program": "our DFT code", "known_error": "In our tests on 61 crystals, our DFT code and VASP agreed within 0.05 eV on a centre and 1 point on a share nine times in ten, but another choice of orbitals often changes a share by 10 to 60% of itself, and typically moves a centre by 0.1 eV, or by 0.3 for an early metal's d and 0.7 for a metal's p."}, "notes": ["Our DFT code projects the states on free atoms' orbitals, made orthogonal by Löwdin's method, and our own script averages over energy, so counts and shares are approximate.", "A shell's centre is the mean energy of the middle 80% of its filled states, over all its element's atoms, and its marks are the means around their 10% and 90% points. Its count includes its share of the bonds, so a formally empty shell has one too.", "What a shell has below the lowest energy that is counted, as in the 2s bands of N, O and F, is left out, so its count can be short.", "Energies are from the valence-band top, and states are counted down to −12 eV, or −17 for In 5s. A shell may have gaps between its marks, so its centre is a mean and needn't be a level. Weight in a distant band can pull a mark far out, and the centre too.", "The shares of the highest filled and the lowest empty state are means over any states that are degenerate with them. Those within 0.3 eV can differ, since a flatter band nearby can outweigh that state.", "The rest of the states lies in shells that aren't named, such as most elements' outer s, or in no orbital, as between the atoms. Most metals' empty p shells aren't projected on, so their neighbours' counts and shares take in part of that weight.", "These states are calculated without spin–orbit coupling, which would split In 5p and Pt 5d.", "The remaining notes are on the crystal's structure and ground state.", "The gap of an oxide of Zn, Cd, In or tetravalent Sn in r²SCAN is often half the real one."], "structure": {"cell": {"a": 10.257}, "sites": [["Pt", "4a", 0, 0, 0], ["In", "8c", 0.25, 0.25, 0.25], ["In", "24e", 0.2559, 0, 0], ["O", "32f", 0.3662, 0.3662, 0.3662]], "relaxed_in": "r²SCAN", "starting_structure": "a guess, made by putting other elements into another crystal's structure, and relaxing or resizing it with learned potentials"}, "values": {"filled_shells": {"Pt 5d": {"electrons_per_atom": 8.9, "centre_eV": -2.41, "lower_mark_eV": -3.6, "upper_mark_eV": -1.9}, "In 5s": {"electrons_per_atom": 0.8, "centre_eV": -4.48, "lower_mark_eV": -6.6, "upper_mark_eV": -0.3}, "In 5p": {"electrons_per_atom": 1.0, "centre_eV": -3.03, "lower_mark_eV": -5.7, "upper_mark_eV": -0.1}, "O 2p": {"electrons_per_atom": 4.9, "centre_eV": -3.4, "lower_mark_eV": -5.8, "upper_mark_eV": -1.6}}, "shares_within_0.3_eV_of_the_valence_band_top_percent": {"In 5p": 39, "O 2p": 33, "In 5s": 24, "the rest": 4}, "shares_within_0.3_eV_of_the_conduction_band_bottom_percent": {"In 5s": 47, "In 5p": 21, "O 2p": 5, "the rest": 26}, "shares_of_the_highest_filled_state_percent": {"O 2p": 38, "In 5p": 30, "In 5s": 28, "the rest": 4}, "shares_of_the_lowest_empty_state_percent": {"In 5s": 50, "In 5p": 20, "the rest": 30}}, "ground_state": {"method": "r²SCAN", "program": "our DFT code", "energy_above_hull_meV_per_atom": 0, "magnetic_order": "none"}, "run_times": {"this_property": ["Our DFT code, r²SCAN single point with density of states (17 atoms, 5×5×5 k-mesh, 10×10×10 k-mesh for the density of states): 11 s on 16 vCPUs (AMD EPYC)."]}}